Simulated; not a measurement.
{"formula": "YScCmSbO7", "space_group": "Imma", "property": "orbital make-up of the electronic states", "method": {"name": "r²SCAN, with Löwdin's projections of the states", "program": "our DFT code", "known_error": "In our tests on 61 crystals, our DFT code and VASP agreed within 0.05 eV on a centre and 1 point on a share nine times in ten, but another choice of orbitals often changes a share by 10 to 60% of itself, and typically moves a centre by 0.1 eV, or by 0.3 for an early metal's d and 0.7 for a metal's p."}, "notes": ["Our DFT code projects the states on free atoms' orbitals, made orthogonal by Löwdin's method, and our own script averages over energy, so counts and shares are approximate.", "A shell's centre is the mean energy of the middle 80% of its filled states, over all its element's atoms, and its marks are the means around their 10% and 90% points. Its count includes its share of the bonds, so a formally empty shell has one too.", "What a shell has below the lowest energy that is counted, as in the 2s bands of N, O and F, is left out, so its count can be short.", "Energies are from the valence-band top, and states are counted down to −12 eV, or −17 for Sb 5s. A shell may have gaps between its marks, so its centre is a mean and needn't be a level. Weight in a distant band can pull a mark far out, and the centre too.", "In reality the 5f states of Cm are much changed by spin–orbit coupling and by correlation, which are left out, so their figures are only a rough guide.", "The shares of the highest filled and the lowest empty state are means over any states that are degenerate with them. Those within 0.3 eV can differ, since a flatter band nearby can outweigh that state.", "The rest of the states lies in shells that aren't named, such as most elements' outer s, or in no orbital, as between the atoms. Most metals' empty p shells aren't projected on, so their neighbours' counts and shares take in part of that weight.", "The d shells of Y, Sc and Cm are wide enough to take in part of the neighbours' states, so their weight in the filled states can be too high.", "These states are calculated without spin–orbit coupling, which would split Sb 5p.", "The remaining notes are on the crystal's structure and ground state.", "Nearly all the compounds of Cm from which the hull is built are copies of like elements' compounds, so a missing competing phase is likelier than usual.", "The gap in r²SCAN is typically 20 to 30% too narrow, by our tests.", "With spin–orbit coupling a gap in r²SCAN is usually too narrow, so it needn't be nearer the real one than the gap without.", "r²SCAN can choose the wrong magnetic order, or give one to a crystal that really has none."], "structure": {"cell": {"a": 7.355, "b": 7.441, "c": 10.399}, "sites": [["Y", "4c", 0.25, 0.25, 0.25], ["Sc", "4d", 0.25, 0.25, 0.75], ["Cm", "4a", 0, 0, 0], ["Sb", "4b", 0, 0, 0.5], ["O", "4e", 0, 0.25, 0.1359], ["O", "4e", 0, 0.25, 0.4305], ["O", "4e", 0, 0.25, 0.8453], ["O", "16j", 0.1974, 0.0293, 0.6263]], "relaxed_in": "r²SCAN", "starting_structure": "a guess, made by putting other elements into another crystal's structure, with its cell estimated from like compounds, by learned potentials and a fit to DFT's volumes"}, "values": {"filled_shells": {"Y 4d": {"electrons_per_atom": 1.1, "centre_eV": -3.66, "lower_mark_eV": -5.3, "upper_mark_eV": -2.1}, "Sc 3d": {"electrons_per_atom": 1.1, "centre_eV": -3.22, "lower_mark_eV": -5.3, "upper_mark_eV": -1.8}, "Cm 6d": {"electrons_per_atom": 1.1, "centre_eV": -3.43, "lower_mark_eV": -4.9, "upper_mark_eV": -1.9}, "Cm 5f": {"electrons_per_atom": 7.1, "centre_eV": -1.12, "lower_mark_eV": -2.5, "upper_mark_eV": -0.5}, "Sb 5s": {"electrons_per_atom": 0.7, "centre_eV": -8.77, "lower_mark_eV": -9.5, "upper_mark_eV": -6.1}, "Sb 5p": {"electrons_per_atom": 1.1, "centre_eV": -5.51, "lower_mark_eV": -7.1, "upper_mark_eV": -3.8}, "O 2p": {"electrons_per_atom": 5.0, "centre_eV": -3.1, "lower_mark_eV": -5.5, "upper_mark_eV": -1.5}}, "shares_within_0.3_eV_of_the_valence_band_top_percent": {"Cm 5f": 57, "O 2p": 38, "Sc 3d": 1, "the rest": 2}, "shares_within_0.3_eV_of_the_conduction_band_bottom_percent": {"Sb 5s": 31, "O 2p": 23, "Sc 3d": 13, "Cm 6d": 5, "Y 4d": 4, "Cm 5f": 1, "the rest": 23}, "shares_of_the_highest_filled_state_percent": {"Cm 5f": 54, "O 2p": 43, "Sc 3d": 1, "the rest": 2}, "shares_of_the_lowest_empty_state_percent": {"Sb 5s": 31, "O 2p": 21, "Sc 3d": 11, "Cm 6d": 5, "Y 4d": 3, "the rest": 30}}, "ground_state": {"method": "r²SCAN", "program": "our DFT code", "energy_above_hull_meV_per_atom": 0, "magnetic_order": "antiferromagnetic"}, "run_times": {"this_property": ["Our DFT code, r²SCAN single point with density of states (22 atoms, 4×4×4 k-mesh, 9×9×9 k-mesh for the density of states, spin-polarised): 2.3 min on 16 vCPUs (Intel Xeon)."]}}